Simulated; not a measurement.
{"formula": "BaYScO4", "space_group": "Pnma", "property": "effective masses", "method": {"name": "r²SCAN without spin–orbit coupling or phonons, as the bare bands' conductivity masses, averaged over each edge's carriers at 300 K", "program": "The DFT code and BoltzTraP2 26.3.1", "known_error": "In our tests against HSE06 with spin–orbit coupling, r²SCAN's mean masses were 8% off for the electrons of 12 semiconductors and 13% off for the holes of nine, which were mostly too light."}, "notes": ["A carrier's mass is the harmonic mean over directions.", "The distance to the next band is the least at one k-point, among the states within 0.1 eV of the edge.", "Coordinates of k are in the reciprocal axes of the conventional cell.", "The remaining notes are on the crystal's structure and ground state.", "The gap in r²SCAN is typically 20 to 30% too narrow, by our tests."], "caution": "Some of these results are doubtful; see the notes after them.", "structure": {"cell": {"a": 13.51, "b": 5.786, "c": 10.472}, "sites": [["Ba", "4c", 0.0897, 0.25, 0.1081], ["Ba", "4c", 0.2874, 0.25, 0.8314], ["Y", "4c", 0.0822, 0.25, 0.4822], ["Y", "4c", 0.3576, 0.25, 0.1869], ["Sc", "4c", 0.0312, 0.25, 0.7811], ["Sc", "4c", 0.3074, 0.25, 0.4758], ["O", "4c", 0.2054, 0.25, 0.3129], ["O", "4c", 0.4079, 0.25, 0.6239], ["O", "8d", 0.0094, 0.0046, 0.6362], ["O", "8d", 0.1142, 0.5008, 0.8665], ["O", "8d", 0.212, 0.0054, 0.554]], "relaxed_in": "r²SCAN", "starting_structure": "a guess, made by putting other elements into another crystal's structure, and relaxing or resizing it with learned potentials"}, "values": {"electron_mass_mₑ": 1.4, "electron_masses_by_direction_mₑ": {"along a": 1.2, "along b": 1.3, "along c": 1.7}, "electron_density_of_states_mass_mₑ": 2.0, "effective_density_of_conduction_states_at_300_K_per_cm3": 7.2e+19, "conduction_bottom_at": "near k = (0.33, 0, 0)", "distance_to_the_next_conduction_band_eV": 0.0, "hole_mass_mₑ": 2.3, "hole_masses_by_direction_mₑ": {"along b": 0.8, "along a": 23, "along c": 39}, "hole_density_of_states_mass_mₑ": 5.7, "effective_density_of_valence_states_at_300_K_per_cm3": 3.4e+20, "valence_top_at": "near k = (0, 0, 0.33)", "distance_to_the_next_valence_band_eV": 0.0}, "ground_state": {"method": "r²SCAN", "program": "dft", "energy_above_hull_meV_per_atom": 0, "magnetic_order": "none"}, "notes_on_the_results": {"notes": ["HSE06 puts the valence top at Γ, so the holes' masses may differ from these."]}, "run_times": {"this_property": ["r²SCAN single point with band energies, 7 runs (56 atoms, 16 k-points): from 14 s (bands at 2 k-points) to 2.9 min (bands at 235 k-points) on 16 vCPUs (AMD EPYC), summing to 11 min.", "BoltzTraP2, band interpolation and Boltzmann transport (56 atoms, 19 bands, 488 irreducible k-points): 13 s on 4 vCPUs (AMD EPYC).", "Together these used 2.9 vCPU-hours."]}}